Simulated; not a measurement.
{"formula": "Ca3TaAs3O", "space_group": "Pnma", "property": "effective masses", "method": {"name": "r²SCAN without spin–orbit coupling or phonons, as the bare bands' conductivity masses, averaged over each edge's carriers at 300 K", "program": "The DFT code and BoltzTraP2 26.3.1", "known_error": "In our tests against HSE06 with spin–orbit coupling, r²SCAN's mean masses were 8% off for the electrons of 12 semiconductors and 13% off for the holes of nine, which were mostly too light."}, "notes": ["A carrier's mass is the harmonic mean over directions.", "The distance to the next band is the least at one k-point, among the states within 0.1 eV of the edge.", "Spin–orbit coupling on its heavy atoms can change the masses markedly.", "Coordinates of k are in the reciprocal axes of the conventional cell.", "The remaining notes are on the crystal's structure and ground state.", "The gap in r²SCAN is typically 20 to 30% too narrow, by our tests."], "structure": {"cell": {"a": 6.108, "b": 10.306, "c": 12.439}, "sites": [["Ca", "4c", 0.233, 0.25, 0.127], ["Ca", "8d", 0.249, 0.5421, 0.3747], ["Ta", "4c", 0.1548, 0.25, 0.5506], ["As", "4c", 0.2395, 0.25, 0.3602], ["As", "8d", 0.2378, 0.5415, 0.1282], ["O", "4c", 0.3467, 0.25, 0.9442]], "relaxed_in": "r²SCAN", "starting_structure": "a guess, made by putting other elements into another crystal's structure, and relaxing or resizing it with learned potentials"}, "values": {"electron_mass_mₑ": 0.8, "electron_masses_by_direction_mₑ": {"along b": 0.63, "along a": 0.79, "along c": 1.1}, "electron_density_of_states_mass_mₑ": 1.8, "effective_density_of_conduction_states_at_300_K_per_cm3": 6.2e+19, "conduction_bottom_at": "near k = (0, 0.33, 0.22)", "distance_to_the_next_conduction_band_eV": 0.0, "hole_mass_mₑ": 1.8, "hole_masses_by_direction_mₑ": {"along a": 0.91, "along c": 2.9, "along b": 4.5}, "hole_density_of_states_mass_mₑ": 2.6, "effective_density_of_valence_states_at_300_K_per_cm3": 1.1e+20, "valence_top_at": "near k = (0, 0.24, 0)", "distance_to_the_next_valence_band_eV": 0.0}, "ground_state": {"method": "r²SCAN", "program": "dft", "energy_above_hull_meV_per_atom": 0, "magnetic_order": "none"}, "run_times": {"this_property": ["r²SCAN single point with band energies, 6 runs (32 atoms, 12 k-points): from 24 s (bands at 22 k-points) to 2.5 min (bands at 320 k-points) on 16 vCPUs (AMD EPYC), summing to 9.3 min.", "r²SCAN single point with band energies (32 atoms, 12 k-points, bands at 2 k-points): 24 s on 4 vCPUs (AMD EPYC).", "BoltzTraP2, band interpolation and Boltzmann transport (32 atoms, 12 bands, 606 irreducible k-points): 9 s on 4 vCPUs (AMD EPYC).", "Together these used 2.5 vCPU-hours."]}}